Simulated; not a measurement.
{"formula": "LaSbF8", "space_group": "P2_1/m", "property": "Raman spectrum", "method": {"name": "harmonic modes at Γ, from force constants, Born charges and Raman tensors by perturbation theory in r²SCAN, with Placzek's formula for a powder's areas at 532 nm and 300 K, off resonance", "program": "The DFT code, with our own scripts for the modes, their symmetries and their areas", "known_error": "In our tests on 40 insulators, half of 110 measured Raman lines were met within 1.4%, and nine in ten within 7%; the line of largest area was the one that is measured strongest in 8 of 10 crystals (whose spectra we took from memory), and no efficiency was set against a measured one."}, "notes": ["Strongest means of largest area. Widths aren't calculated, and a narrow line may stand taller.", "Only a few kinds of bond are examined in naming a mode's motion, so it may also stretch others.", "The values leave out spin–orbit coupling.", "The remaining notes are on the crystal's structure and ground state.", "The gap of a halide in r²SCAN is typically 25 to 35% too narrow, by our tests."], "caution": "Some of these results are doubtful; see the notes after them.", "structure": {"cell": {"a": 6.434, "b": 6.782, "c": 7.307, "beta": 105.86}, "sites": [["La", "2e", 0.0855, 0.25, 0.415], ["Sb", "2e", 0.6945, 0.25, 0.8082], ["F", "2e", 0.4591, 0.25, 0.9086], ["F", "2e", 0.5089, 0.25, 0.5567], ["F", "2e", 0.8826, 0.25, 0.0611], ["F", "2e", 0.9497, 0.25, 0.7239], ["F", "4f", 0.1967, 0.5255, 0.6045], ["F", "4f", 0.2839, 0.0296, 0.2035]], "relaxed_in": "r²SCAN", "starting_structure": "a guess, made by putting other elements into another crystal's structure, and relaxing or resizing it with learned potentials"}, "values": {"lines_allowed_by_symmetry": 30, "strongest_line_cm-1": 636, "strongest_line_percent_of_area": 40, "strongest_line_efficiency_1e-9_per_cm_per_sr": 58, "total_efficiency_1e-9_per_cm_per_sr": 150, "lines": [{"frequency_cm-1": 52, "symmetry": "Bg", "area_percent_of_strongest": 2, "kinetic_energy_and_motion": "F 78%, Sb 22%"}, {"frequency_cm-1": 58, "symmetry": "Ag", "area_percent_of_strongest": "<1", "kinetic_energy_and_motion": "La 39%, Sb 36%, F 26%; shifts SbF₆ groups"}, {"frequency_cm-1": 75, "symmetry": "Bg", "area_percent_of_strongest": "<1", "kinetic_energy_and_motion": "F 70%, Sb 30%"}, {"frequency_cm-1": 81, "symmetry": "Ag", "area_percent_of_strongest": 4, "kinetic_energy_and_motion": "F 61%, Sb 39%; shifts SbF₆ groups"}, {"frequency_cm-1": 88, "symmetry": "Bg", "area_percent_of_strongest": "<1", "kinetic_energy_and_motion": "F 97%; turns SbF₆ groups"}, {"frequency_cm-1": 89, "symmetry": "Ag", "area_percent_of_strongest": 8, "kinetic_energy_and_motion": "F 69%, Sb 17%"}, {"frequency_cm-1": 109, "symmetry": "Ag", "area_percent_of_strongest": 3, "kinetic_energy_and_motion": "F 56%, La 33%"}, {"frequency_cm-1": 134, "symmetry": "Ag", "area_percent_of_strongest": 3, "kinetic_energy_and_motion": "La 92%"}, {"frequency_cm-1": 146, "symmetry": "Bg", "area_percent_of_strongest": "<1", "kinetic_energy_and_motion": "F 100%"}, {"frequency_cm-1": 158, "symmetry": "Ag", "area_percent_of_strongest": 4, "kinetic_energy_and_motion": "F 89%"}, {"frequency_cm-1": 166, "symmetry": "Bg", "area_percent_of_strongest": "<1", "kinetic_energy_and_motion": "F 53%, La 46%"}, {"frequency_cm-1": 183, "symmetry": "Bg", "area_percent_of_strongest": 2, "kinetic_energy_and_motion": "F 66%, La 33%"}, {"frequency_cm-1": 195, "symmetry": "Ag", "area_percent_of_strongest": 1, "kinetic_energy_and_motion": "F 96%; bends SbF₆ groups"}, {"frequency_cm-1": 218, "symmetry": "Ag", "area_percent_of_strongest": 1, "kinetic_energy_and_motion": "F 96%; bends SbF₆ groups"}, {"frequency_cm-1": 254, "symmetry": "Ag", "area_percent_of_strongest": 9, "kinetic_energy_and_motion": "F 91%; bends SbF₆ groups"}, {"frequency_cm-1": 255, "symmetry": "Bg", "area_percent_of_strongest": 20, "kinetic_energy_and_motion": "F 97%; bends SbF₆ groups"}, {"frequency_cm-1": 272, "symmetry": "Bg", "area_percent_of_strongest": 12, "kinetic_energy_and_motion": "F 86%; bends SbF₆ groups"}, {"frequency_cm-1": 289, "symmetry": "Ag", "area_percent_of_strongest": "<1", "kinetic_energy_and_motion": "F 82%, Sb 17%; bends SbF₆ groups"}, {"frequency_cm-1": 289, "symmetry": "Bg", "area_percent_of_strongest": 4, "kinetic_energy_and_motion": "F 98%; stretches La–F"}, {"frequency_cm-1": 294, "symmetry": "Ag", "area_percent_of_strongest": 2, "kinetic_energy_and_motion": "F 83%, Sb 17%; bends SbF₆ groups"}, {"frequency_cm-1": 306, "symmetry": "Bg", "area_percent_of_strongest": 5, "kinetic_energy_and_motion": "F 89%; bends SbF₆ groups"}, {"frequency_cm-1": 312, "symmetry": "Ag", "area_percent_of_strongest": 5, "kinetic_energy_and_motion": "F 90%; bends SbF₆ groups"}, {"frequency_cm-1": 373, "symmetry": "Bg", "area_percent_of_strongest": "<1", "kinetic_energy_and_motion": "F 89%; stretches La–F"}, {"frequency_cm-1": 381, "symmetry": "Ag", "area_percent_of_strongest": 19, "kinetic_energy_and_motion": "F 98%; stretches La–F"}, {"frequency_cm-1": 534, "symmetry": "Ag", "area_percent_of_strongest": 13, "kinetic_energy_and_motion": "F 100%; stretches Sb–F antisymmetrically"}, {"frequency_cm-1": 557, "symmetry": "Ag", "area_percent_of_strongest": 10, "kinetic_energy_and_motion": "F 98%; stretches Sb–F antisymmetrically"}, {"frequency_cm-1": 614, "symmetry": "Bg", "area_percent_of_strongest": 3, "kinetic_energy_and_motion": "F 78%, Sb 22%; stretches Sb–F antisymmetrically"}, {"frequency_cm-1": 620, "symmetry": "Ag", "area_percent_of_strongest": 4, "kinetic_energy_and_motion": "F 79%, Sb 21%; stretches Sb–F antisymmetrically"}, {"frequency_cm-1": 636, "symmetry": "Ag", "area_percent_of_strongest": 100, "kinetic_energy_and_motion": "F 98%; stretches Sb–F symmetrically"}, {"frequency_cm-1": 693, "symmetry": "Ag", "area_percent_of_strongest": 11, "kinetic_energy_and_motion": "F 82%, Sb 18%; stretches Sb–F antisymmetrically"}], "optical_modes_by_where_symmetry_allows_them": {"Raman": "18Ag + 12Bg", "infrared": "11Au + 16Bu"}, "mean_electronic_permittivity": 2.19}, "ground_state": {"method": "r²SCAN", "program": "dft", "energy_above_hull_meV_per_atom": 0, "magnetic_order": "none"}, "notes_on_the_results": {"notes": ["In the vibration at 636 cm⁻¹, with the largest move of an atom taken as 0.1 Å, the first-order changes of length include +0.03 to +0.11 Å for Sb–F (1.85 to 1.91 Å long, and changing most at 1.91) and −0.08 to 0.00 Å for La–F (2.32 to 2.71 Å long, and changing most at 2.63).", "For the three strongest lines, the sites with at least 15% of the kinetic energy are: F4 (36%), F6 (28%) and F3 (16%) in the Ag line at 636 cm⁻¹; F5 (42%), F6 (30%) and F2 (18%) in the Bg line at 255 cm⁻¹; F5 (95%) in the Ag line at 381 cm⁻¹. An element's sites are numbered in the structure's order.", "In its harmonic spectrum, by frozen waves, a mode at Γ or on the zone's boundary is too soft, beside the calculation's noise, to be sure of its frequency or that it's real."]}, "run_times": {"this_property": ["r²SCAN DFPT Γ-point phonons, permittivity and Born charges with their ground state (20 atoms, 36 k-points, further k-points of its own for the field's response): 54 s on 16 vCPUs (Intel Xeon).", "r²SCAN DFPT Raman tensors and χ⁽²⁾ with their ground state (20 atoms, 3×3×3 k-mesh, further k-points of its own for the field's response): 45 s on 16 vCPUs (Intel Xeon).", "Together these used 26 vCPU-minutes."]}}